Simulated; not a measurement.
{"formula": "P2Se2O9", "space_group": "Cc", "property": "surface energy and band edges", "of": {"face": "(1 1 0)", "terminations": ["half a plane of O, with O at 0.12 Å beneath it as cut", "half a plane of O, with O at 0.40 Å beneath it as cut"]}, "method": {"name": "r²SCAN on a slab", "program": "dft"}, "notes": ["The cut leaves half of one plane on each side, and a face that ends in a whole plane can have very different values.", "The cut breaks 6.1 Se–O (1.94 to 2.28 Å) and 3.0 P–O (1.54 to 1.55 Å) bonds per nm², for the two new faces together.", "The slab's two sides differ, so its energy and stress are their means, and any pair of numbers is in the order of the terminations.", "The slab is bare and stoichiometric. A learned potential (PET-OMat) chose its cut.", "The remaining notes are on the crystal's structure and ground state.", "The gap in r²SCAN is typically 20 to 30% too narrow, by our tests."], "caution": "Some of these results are doubtful; see the notes after them.", "structure": {"cell": {"a": 5.175, "b": 13.237, "c": 9.312, "beta": 103.19}, "sites": [["P", "4a", 0, 0.0973, 0], ["P", "4a", 0.066, 0.1876, 0.5842], ["Se", "4a", 0.0278, 0.4627, 0.0449], ["Se", "4a", 0.2495, 0.1985, 0.2936], ["O", "4a", 0.01, 0.204, 0.9454], ["O", "4a", 0.0151, 0.1863, 0.4085], ["O", "4a", 0.0384, 0.2922, 0.6418], ["O", "4a", 0.0669, 0.0952, 0.1736], ["O", "4a", 0.1979, 0.027, 0.947], ["O", "4a", 0.2181, 0.4466, 0.4419], ["O", "4a", 0.3513, 0.1473, 0.6399], ["O", "4a", 0.3644, 0.3861, 0.1244], ["O", "4a", 0.4888, 0.1071, 0.3776]], "relaxed_in": "r²SCAN", "starting_structure": "a guess, made by putting other elements into another crystal's structure, and relaxing or resizing it with learned potentials", "slab": {"atoms": 130, "thickness_A": 23.5, "surface_cell": {"a": 7.11, "b": 9.31, "gamma": 85.2}}}, "values": {"mean_surface_energy_J_per_m2": null, "ionisation_energy_eV": null, "electron_affinity_eV": null}, "ground_state": {"method": "r²SCAN", "program": "dft", "energy_above_hull_meV_per_atom": 36, "magnetic_order": "none"}, "notes_on_the_results": {"notes": ["As cut, the slab has an electric field inside, from a polar cut or from charge that passes between its sides, and it wasn't relaxed. Another termination of this face needn't have one. Such a field tilts a slab's levels, and makes its energy depend on its thickness. So its figures are unreliable, and none is given as a value."], "on_the_method": {"known_error": "None applies, since it gives no value."}}, "run_times": {"this_property": ["The learned potential PET-OMat, first guess at the structure, which DFT may not use (26 atoms): 16 s on 4 vCPUs (AMD EPYC).", "The learned potential PET-OMat, screening and relaxations of candidate slabs, 7 runs: from 11 s (at most 128 atoms) to 11 min (at most 128 atoms, 13 faces) on 16 vCPUs, summing to 32 min.", "r²SCAN single point, 20 runs: from 19 s (52 atoms, 24 k-points) to 15 min (130 atoms, 48 k-points, cell with vacuum) on 16 vCPUs (AMD EPYC), summing to 71 min.", "r²SCAN single point, 5 runs: from 20 s (26 atoms, 48 k-points) to 33 s (26 atoms, 54 k-points) on 4 vCPUs, summing to 2.1 min.", "r²SCAN relaxation in a fixed cell, 4 runs (cell with vacuum): from 35 s (52 atoms, 8 k-points, 10 steps) to 3.8 min (156 atoms, 4 k-points, 16 steps) on 16 vCPUs (AMD EPYC), summing to 7.2 min.", "r²SCAN single point with band energies, 2 runs (cell with vacuum): 68 s (78 atoms, 12 k-points, bands at 22 k-points) and 3.5 min (156 atoms, 6 k-points, bands at 14 k-points) on 16 vCPUs (AMD EPYC).", "r²SCAN single point with band energies, 2 runs (26 atoms, 24 k-points, bands at 1 k-point): 13 to 14 s each on 4 vCPUs (AMD EPYC).", "HSE06 single point with band energies (26 atoms, 24 k-points, bands at 3 k-points): 38 s on 16 vCPUs (AMD EPYC).", "HSE06 single point, 2 runs (cell with vacuum): 78 s (52 atoms, 6 k-points) and 2.9 min (104 atoms, 4 k-points) on 16 vCPUs (AMD EPYC).", "Together these used 32 vCPU-hours.", "These runs were for 6 cuts of its faces together."]}}